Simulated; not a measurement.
{"material": "I-42d MgSiAs₂(100) on Fm-3m HfO₂(111)", "family": "junctions of semiconductors and insulators", "design": {"substrate": "HfO2 Fm-3m", "film": "MgSiAs2", "fit": 1}, "method": "One abrupt interface between two stoichiometric slabs in vacuum, at 0 K, with the film strained to the substrate. Indices are on the axes of each space group's standard setting. Each crystal was relaxed beforehand in r²SCAN+rVV10 in VASP. The learned potential PET-MAD ranked its faces and endings, and with D3 chose the arrangement, and but for magnetic metals and some other magnets set the film's thinning and inner displacements and each slab's far face, which DFT holds as they are. r²SCAN+rVV10 in our DFT code (PAW, 480 eV, dipole correction) relaxed up to 6 Å on each side of the interface, and the same atoms of each slab alone, for up to three pairs of endings. The values are those of the pair with the highest work of separation less the cost of its two cuts, which is the potential's less what the bare slabs gain in DFT. Band edges are those of the unstrained bulk crystals in HSE06, plus any spin–orbit shift from r²SCAN in VASP, lined up by the atoms' potentials in each slab's middle, and followed to the interface along any field there.", "check_against_measurements": {"summary": "The valence offsets were compared with published measurements on 103 pairs, whatever face was measured, and the conduction offsets on 40, many of them derived from measured gaps. They were 0.91 and 0.93 eV off (root mean square). Half of the valence offsets were within 0.38 eV, but 19 missed by over 1 eV, and the worst by 3.9 eV. Sorted afterwards, those with a face that is said to be made neutral by a partly filled plane, or with a warning of a field, did no better than predicting no change, and those with a gap of over 6 eV were about 1.2 eV off. The work and the dipole are unchecked. About a fifth of the library was added after this comparison: most of its magnets, ordered alloys and semimetals, every crystal of over 24 atoms, and those with Pr, Nd or a noble gas.", "properties": {"valence offset": {"bar": "missed, with a mean error in a change of 0.92 eV, against a bar of 0.35 and 1.76 for predicting no change", "least_change_taken_as_resolved": "0.95 eV"}, "conduction offset": {"bar": "missed, with a mean error in a change of 0.70 eV, against a bar of 0.35 and 1.42 for predicting no change", "least_change_taken_as_resolved": "0.95 eV"}}}, "warnings": ["Nothing tests how far the two crystals would react in time, or whether this interface could be grown. Other faces, endings or oxygen contents can give very different values."], "caution": "Some of these results are doubtful; see the notes after them.", "substrate": {"formula": "HfO2", "space_group": "Fm-3m", "lattice_lengths_A": [5.038, 5.038, 5.038], "face": "(111)", "cells_in_the_ending": 1, "outer_planes_before_relaxing": "O, Hf at 0.7 Å, O at 1.5 Å, O at 2.9 Å", "on_the_relaxed_bare_face": "each element's outermost atom lies at a depth of 0.0 Å for O and 0.8 Å for Hf", "hse06_gap_eV": 5.43, "r2scan_rvv10_gap_without_spin_orbit_coupling_eV": 4.29, "spin_orbit_coupling_included": true, "bare_ionisation_energy_eV": 7.87, "bare_electron_affinity_eV": 2.43}, "film": {"formula": "MgSiAs2", "space_group": "I-42d", "lattice_lengths_A": [5.901, 5.901, 10.67], "face": "(100)", "cells_in_the_ending": 1, "outer_planes_before_relaxing": "MgSi, As₃ at 1.4 Å, As at 1.7 Å, Mg₂Si₂ at 3.0 Å (the cut goes through a plane of Mg₂Si₂, and leaves it partly filled, with MgSi)", "on_the_relaxed_bare_face": "each element's outermost atom lies at a depth of 0.0 Å for Mg, 0.3 Å for As and 1.1 Å for Si", "note": "The lattice lengths are the unstrained crystal's, and the bare levels the strained film's.", "hse06_gap_eV": 1.76, "r2scan_rvv10_gap_without_spin_orbit_coupling_eV": 1.47, "spin_orbit_coupling_included": true, "bare_ionisation_energy_eV": 5.5, "bare_electron_affinity_eV": 3.75}, "fit": "1 cell of MgSiAs₂(100) on 6 of HfO₂(111), with [010] along [1-21], in 65.9 Å² and 190 atoms; the film is strained by +4.6% and +0.2% in the plane and −2.0% along its normal", "values": {"valence_offset_eV": 3.48, "conduction_offset_eV": -0.19, "work_of_separation_J_per_m2": 1.05, "shortest_distance_across_A": 1.63, "interface_dipole_eV": 1.12, "alignment": "straddling (type I), with the lower conduction edge in MgSiAs₂ and the higher valence edge in MgSiAs₂"}, "standard_errors": {}, "definitions": {"valence_offset_eV": "The film's valence edge less the substrate's.", "conduction_offset_eV": "The film's conduction edge less the substrate's.", "work_of_separation_J_per_m2": "The energy to part the interface into two relaxed slabs, with the film still strained.", "shortest_distance_across_A": "The shortest distance between an atom of the substrate and one of the film.", "interface_dipole_eV": "How far joining raises the film's levels against the substrate's, from where a common vacuum level puts them."}, "search": ["the learned potential PET-MAD, with D3's dispersion, relaxed 32 placings of 2 pairs of endings, and has a work of separation of 1.24 J/m² for this one", "HfO₂ ends, before relaxing and in one cell of its face, in O, Hf at 0.7 Å, O at 1.5 Å, O at 2.9 Å", "MgSiAs₂ ends, before relaxing and in one cell of its face, in MgSi, As₃ at 1.4 Å, As at 1.7 Å, Mg₂Si₂ at 3.0 Å (the cut goes through a plane of Mg₂Si₂, and leaves it partly filled, with MgSi)"], "other_endings": ["in the same DFT with MgSiAs₂ ending in As₂, Mg₂Si₂ at 1.5 Å, As₃ at 2.9 Å (the cut goes through a plane of As₄, and leaves it partly filled, with As₂), which ranks 0.26 J/m² behind: valence offset +2.79 eV, conduction offset −0.88 eV, dipole +0.26 eV and work of separation 0.79 J/m², with a bare ionisation energy of 5.34 eV for MgSiAs₂ and As–O nearest across (its joined cell's furthest atom, of As, moved 1.19 Å; less sure, for a rearranged bare slab)"], "bonding": "shortest distance across 1.63 Å (Si–O, the film's atom first); contacts within 1.17 times their covalent radii and 0.7 Å of both atoms' shortest: Si–O 1.5 per nm² at 1.63 Å, Mg–O 1.5 per nm² at 2.00 Å, As–Hf 1.5 per nm² at 2.85 Å", "structure": {"cell_A": [[0.0, 6.17, 0.0], [-10.687, 0.0, 0.0], [0.0, 0.0, 56.0]], "symbols": "O Hf O O Hf O O Hf O O Hf O O Hf O O Hf O O Hf O O Hf O O Hf O O Hf O O Hf O O Hf O O Hf O O Hf O O Hf O O Hf O O Hf O O Hf O O Hf O O Hf O O Hf O O Hf O O Hf O O Hf O O Hf O O Hf O O Hf O O Hf O O Hf O O Hf O O Hf O O Hf O O Hf O O Hf O O Hf O O Hf O O Hf O O Hf O O Hf O O Hf O O Hf O O Hf O Mg Si As As As As Mg Mg Si Si As As As As Mg Mg Si Si As As As As Mg Mg Si Si As As As As Mg Mg Si Si As As As As Mg Mg Si Si As As As As Mg Mg Si Si As As As As Mg Mg Si Si As As As As Mg Si", "substrate_atoms": 126, "positions_from_the_learned_potential_A": [[-7.12, 2.06, 6.62], [-7.13, 6.16, 7.41], [-5.34, 1.03, 8.15], [-7.12, 6.17, 9.55], [-5.35, 1.03, 10.29], [-7.12, 2.06, 11.02], [-5.34, 1.03, 12.49], [-7.12, 2.06, 13.21], [-7.12, 0.0, 13.94], [-7.12, 2.06, 15.39], [-7.12, 0.0, 16.12], [-5.34, 1.03, 16.85], [-7.12, 0.0, 18.3], [-5.34, 1.03, 19.03], [-7.12, 2.06, 19.76], [-5.21, 1.13, 21.34], [-7.13, 2.01, 21.98], [-7.12, 6.15, 22.17], [-7.07, 1.77, 24.13], [-7.17, 6.16, 25.35], [-5.25, 1.17, 25.9], [-8.9, 5.14, 6.62], [-8.91, 3.08, 7.41], [-7.12, 4.11, 8.15], [-8.91, 3.08, 9.55], [-7.13, 4.11, 10.29], [-8.91, 5.14, 11.02], [-7.12, 4.11, 12.49], [-8.91, 5.14, 13.21], [-8.91, 3.09, 13.94], [-8.91, 5.14, 15.39], [-8.91, 3.09, 16.12], [-7.12, 4.11, 16.85], [-8.91, 3.09, 18.3], [-7.12, 4.11, 19.03], [-8.91, 5.14, 19.76], [-7.14, 3.98, 21.22], [-8.85, 5.13, 21.92], [-8.91, 3.16, 22.86], [-8.64, 5.38, 24.13], [-8.88, 3.04, 24.92], [-7.14, 3.91, 25.66], [-3.56, 2.06, 6.62], [-3.57, 6.16, 7.41], [-1.78, 1.03, 8.15], [-3.56, 6.17, 9.55], [-1.79, 1.03, 10.29], [-3.56, 2.06, 11.02], [-1.78, 1.03, 12.49], [-3.56, 2.06, 13.21], [-3.56, 0.0, 13.94], [-3.56, 2.06, 15.39], [-3.56, 0.0, 16.12], [-1.78, 1.03, 16.85], [-3.56, 0.0, 18.3], [-1.78, 1.03, 19.03], [-3.56, 2.06, 19.76], [-1.79, 1.15, 21.38], [-3.56, 2.16, 21.98], [-3.52, 5.94, 22.79], [-3.47, 1.97, 24.12], [-3.76, 0.03, 24.81], [-1.8, 2.09, 26.39], [-5.34, 5.14, 6.62], [-5.35, 3.08, 7.41], [-3.56, 4.11, 8.15], [-5.34, 3.08, 9.55], [-3.57, 4.11, 10.29], [-5.34, 5.14, 11.02], [-3.56, 4.11, 12.49], [-5.34, 5.14, 13.21], [-5.34, 3.09, 13.94], [-5.34, 5.14, 15.39], [-5.34, 3.09, 16.12], [-3.56, 4.11, 16.85], [-5.34, 3.09, 18.3], [-3.56, 4.11, 19.03], [-5.34, 5.14, 19.76], [-3.56, 4.07, 21.18], [-5.39, 5.16, 21.93], [-5.33, 3.21, 22.83], [-5.6, 5.38, 24.19], [-5.39, 3.1, 24.86], [-3.73, 4.16, 25.48], [-10.69, 2.06, 6.62], [-0.0, 6.16, 7.41], [-8.9, 1.03, 8.15], [-10.69, 6.17, 9.55], [-8.91, 1.03, 10.29], [-0.0, 2.06, 11.02], [-8.91, 1.03, 12.49], [0.0, 2.06, 13.21], [-0.0, 0.0, 13.94], [0.0, 2.06, 15.39], [-0.0, 0.0, 16.12], [-8.91, 1.03, 16.85], [-0.0, 0.0, 18.3], [-8.91, 1.03, 19.03], [0.0, 2.06, 19.76], [-9.03, 1.12, 21.33], [-10.69, 2.14, 21.99], [-0.04, 5.96, 22.75], [-0.17, 1.96, 24.12], [-10.46, 0.02, 24.76], [-8.98, 1.14, 25.77], [-1.78, 5.14, 6.62], [-1.78, 3.08, 7.41], [-10.69, 4.11, 8.15], [-1.78, 3.08, 9.55], [-0.01, 4.11, 10.29], [-1.78, 5.14, 11.02], [-0.0, 4.11, 12.49], [-1.78, 5.14, 13.21], [-1.78, 3.09, 13.94], [-1.78, 5.14, 15.39], [-1.78, 3.09, 16.12], [-0.0, 4.11, 16.85], [-1.78, 3.09, 18.3], [0.0, 4.11, 19.03], [-1.78, 5.14, 19.76], [-10.68, 4.05, 21.19], [-1.78, 5.19, 21.82], [-1.8, 3.45, 22.87], [-1.78, 5.64, 24.91], [-1.79, 3.45, 24.91], [-10.53, 4.17, 25.4], [-4.19, 4.23, 49.38], [-8.54, 5.29, 48.31], [-10.24, 0.26, 49.09], [-7.19, 3.5, 48.84], [-2.18, 2.78, 49.0], [-5.1, 0.28, 48.5], [-8.89, 1.87, 47.51], [-1.01, 4.67, 47.51], [-3.46, 1.66, 47.42], [-5.96, 4.66, 47.16], [-4.78, 3.05, 45.96], [-2.22, 0.3, 45.92], [-7.63, 5.93, 46.01], [-10.28, 3.19, 45.72], [-3.58, 4.7, 44.46], [-6.29, 1.61, 44.46], [-8.95, 4.7, 44.46], [-0.91, 1.62, 44.46], [-10.28, 0.07, 43.22], [-7.6, 3.4, 43.02], [-2.26, 2.91, 43.01], [-4.93, 0.07, 42.81], [-8.92, 1.62, 41.57], [-0.94, 4.7, 41.57], [-3.61, 1.62, 41.57], [-6.26, 4.7, 41.57], [-4.93, 3.16, 40.32], [-2.26, 0.32, 40.12], [-7.61, 6.0, 40.12], [-10.27, 3.16, 39.92], [-3.58, 4.7, 38.68], [-6.29, 1.61, 38.68], [-8.95, 4.7, 38.68], [-0.91, 1.62, 38.68], [-10.28, 0.07, 37.43], [-7.6, 3.4, 37.23], [-2.26, 2.91, 37.23], [-4.93, 0.07, 37.03], [-8.92, 1.62, 35.79], [-0.94, 4.7, 35.79], [-3.61, 1.62, 35.78], [-6.26, 4.7, 35.78], [-4.93, 3.16, 34.54], [-2.26, 0.32, 34.34], [-7.61, 6.0, 34.34], [-10.27, 3.16, 34.14], [-3.58, 4.7, 32.9], [-6.29, 1.61, 32.89], [-8.95, 4.7, 32.89], [-0.91, 1.62, 32.89], [-10.28, 0.06, 31.61], [-7.58, 3.43, 31.41], [-2.26, 2.92, 31.54], [-5.04, 0.03, 31.35], [-8.78, 1.51, 29.89], [-1.02, 4.64, 29.96], [-3.7, 1.63, 30.25], [-6.26, 4.73, 29.87], [-4.63, 3.34, 28.86], [-2.66, 0.2, 28.66], [-7.48, 5.98, 28.27], [-10.2, 3.14, 28.44], [-5.27, 1.07, 27.86], [-1.27, 1.9, 27.9]], "relaxed_positions_A": [[-7.12, 2.06, 6.62], [-7.13, 6.16, 7.41], [-5.34, 1.03, 8.15], [-7.12, 6.17, 9.55], [-5.35, 1.03, 10.29], [-7.12, 2.06, 11.02], [-5.34, 1.03, 12.49], [-7.12, 2.06, 13.21], [-7.12, 0.0, 13.94], [-7.12, 2.06, 15.39], [-7.12, 0.0, 16.12], [-5.34, 1.03, 16.85], [-7.12, 0.0, 18.3], [-5.34, 1.03, 19.03], [-7.12, 2.06, 19.76], [-5.21, 1.14, 21.33], [-7.14, 2.02, 22.02], [-7.12, 6.15, 22.1], [-7.07, 1.77, 24.12], [-7.17, 6.14, 25.39], [-5.27, 1.15, 25.9], [-8.9, 5.14, 6.62], [-8.91, 3.08, 7.41], [-7.12, 4.11, 8.15], [-8.91, 3.08, 9.55], [-7.13, 4.11, 10.29], [-8.91, 5.14, 11.02], [-7.12, 4.11, 12.49], [-8.91, 5.14, 13.21], [-8.91, 3.09, 13.94], [-8.91, 5.14, 15.39], [-8.91, 3.09, 16.12], [-7.12, 4.11, 16.85], [-8.91, 3.09, 18.3], [-7.12, 4.11, 19.03], [-8.91, 5.14, 19.76], [-7.14, 3.96, 21.21], [-8.85, 5.12, 21.96], [-8.92, 3.16, 22.88], [-8.64, 5.42, 24.08], [-8.89, 3.0, 24.98], [-7.14, 3.92, 25.6], [-3.56, 2.06, 6.62], [-3.57, 6.16, 7.41], [-1.78, 1.03, 8.15], [-3.56, 6.17, 9.55], [-1.79, 1.03, 10.29], [-3.56, 2.06, 11.02], [-1.78, 1.03, 12.49], [-3.56, 2.06, 13.21], [-3.56, 0.0, 13.94], [-3.56, 2.06, 15.39], [-3.56, 0.0, 16.12], [-1.78, 1.03, 16.85], [-3.56, 0.0, 18.3], [-1.78, 1.03, 19.03], [-3.56, 2.06, 19.76], [-1.79, 1.15, 21.34], [-3.56, 2.16, 22.0], [-3.52, 5.95, 22.77], [-3.5, 1.95, 24.1], [-3.76, 0.02, 24.83], [-1.78, 2.04, 26.28], [-5.34, 5.14, 6.62], [-5.35, 3.08, 7.41], [-3.56, 4.11, 8.15], [-5.34, 3.08, 9.55], [-3.57, 4.11, 10.29], [-5.34, 5.14, 11.02], [-3.56, 4.11, 12.49], [-5.34, 5.14, 13.21], [-5.34, 3.09, 13.94], [-5.34, 5.14, 15.39], [-5.34, 3.09, 16.12], [-3.56, 4.11, 16.85], [-5.34, 3.09, 18.3], [-3.56, 4.11, 19.03], [-5.34, 5.14, 19.76], [-3.57, 4.07, 21.16], [-5.38, 5.17, 21.97], [-5.34, 3.21, 22.84], [-5.6, 5.43, 24.15], [-5.39, 3.06, 24.89], [-3.74, 4.15, 25.42], [-10.69, 2.06, 6.62], [-0.0, 6.16, 7.41], [-8.9, 1.03, 8.15], [-10.69, 6.17, 9.55], [-8.91, 1.03, 10.29], [-0.0, 2.06, 11.02], [-8.91, 1.03, 12.49], [0.0, 2.06, 13.21], [0.0, 0.0, 13.94], [0.0, 2.06, 15.39], [0.0, 0.0, 16.12], [-8.91, 1.03, 16.85], [0.0, 0.0, 18.3], [-8.91, 1.03, 19.03], [0.0, 2.06, 19.76], [-9.03, 1.14, 21.31], [-10.68, 2.14, 22.01], [-0.04, 5.97, 22.71], [-0.17, 1.95, 24.08], [-10.47, 0.02, 24.74], [-8.97, 1.11, 25.75], [-1.78, 5.14, 6.62], [-1.78, 3.08, 7.41], [-10.69, 4.11, 8.15], [-1.78, 3.08, 9.55], [-0.01, 4.11, 10.29], [-1.78, 5.14, 11.02], [0.0, 4.11, 12.49], [-1.78, 5.14, 13.21], [-1.78, 3.09, 13.94], [-1.78, 5.14, 15.39], [-1.78, 3.09, 16.12], [0.0, 4.11, 16.85], [-1.78, 3.09, 18.3], [0.0, 4.11, 19.03], [-1.78, 5.14, 19.76], [-10.68, 4.05, 21.17], [-1.79, 5.2, 21.84], [-1.82, 3.42, 22.84], [-1.79, 5.63, 24.81], [-1.8, 3.45, 24.88], [-10.55, 4.17, 25.28], [-4.09, 4.21, 49.3], [-8.44, 5.27, 48.23], [-10.13, 0.24, 49.0], [-7.09, 3.48, 48.76], [-2.08, 2.76, 48.92], [-5.0, 0.26, 48.42], [-8.78, 1.85, 47.42], [-0.9, 4.65, 47.43], [-3.35, 1.64, 47.33], [-5.85, 4.64, 47.07], [-4.67, 3.03, 45.88], [-2.12, 0.28, 45.84], [-7.52, 5.91, 45.92], [-10.18, 3.17, 45.64], [-3.47, 4.68, 44.38], [-6.18, 1.59, 44.38], [-8.85, 4.68, 44.37], [-0.81, 1.6, 44.37], [-10.17, 0.05, 43.13], [-7.5, 3.38, 42.93], [-2.16, 2.89, 42.93], [-4.82, 0.05, 42.73], [-8.82, 1.6, 41.49], [-0.84, 4.68, 41.48], [-3.51, 1.6, 41.48], [-6.15, 4.68, 41.48], [-4.83, 3.14, 40.24], [-2.15, 0.3, 40.04], [-7.5, 5.98, 40.04], [-10.17, 3.14, 39.84], [-3.47, 4.68, 38.6], [-6.18, 1.59, 38.59], [-8.85, 4.68, 38.59], [-0.81, 1.6, 38.59], [-10.17, 0.05, 37.35], [-7.5, 3.38, 37.15], [-2.16, 2.89, 37.15], [-4.82, 0.05, 36.95], [-8.82, 1.6, 35.7], [-0.84, 4.68, 35.7], [-3.51, 1.6, 35.7], [-6.15, 4.68, 35.7], [-4.83, 3.14, 34.46], [-2.15, 0.3, 34.26], [-7.5, 5.98, 34.25], [-10.17, 3.14, 34.05], [-3.47, 4.68, 32.81], [-6.18, 1.59, 32.81], [-8.85, 4.68, 32.81], [-0.81, 1.6, 32.81], [-10.17, 0.05, 31.52], [-7.49, 3.4, 31.31], [-2.13, 2.9, 31.42], [-4.93, 0.03, 31.24], [-8.72, 1.54, 29.82], [-0.84, 4.61, 29.87], [-3.58, 1.63, 30.13], [-6.15, 4.7, 29.81], [-4.51, 3.34, 28.72], [-2.56, 0.15, 28.54], [-7.45, 5.92, 28.21], [-10.09, 3.1, 28.21], [-5.27, 1.06, 27.89], [-1.22, 1.88, 27.8]], "largest_force_eV_per_A": 0.043}, "notes_on_the_results": {"known_limit": "Our DFT code often warns that a k-mesh, which is shifted off Γ, lacks the crystal's symmetry. For 107 bulk crystals with that warning, the HSE06 gaps were within 0.1 eV of VASP's. Its effect on the slabs is untested. ", "warnings": ["MgSiAs₂'s bare levels, and so the dipole, are those of its partly filled plane, and may be far from a real surface's. So may the line-up, where the crystals hardly bond.", "The joined cell has rearranged, moving an atom of O in HfO₂ by 1.2 Å and an atom of Mg in MgSiAs₂ by 1.4 Å, and another search could end elsewhere.", "The crystals have begun to react or mix, and the values include that. These atoms have lost at least half of their shortest bonds to their own crystal, and are bonded to the other: 1 O of HfO₂ (from Hf to Si).", "Alone, the slab of MgSiAs₂ has rearranged, moving an atom of Si by 2.0 Å. Its bare levels are that slab's, and the work is measured against it."]}, "run_times": ["structure search with the learned potential PET-MAD and D3 (190 atoms): 1,050 s on 16 vCPUs (AMD EPYC).", "r²SCAN+rVV10 potentials and edges of a bulk crystal in our DFT code, 2 runs (3 to 8 atoms): 7 to 14 s each on 16 vCPUs (Intel Xeon).", "HSE06 band edges of a bulk crystal in our DFT code, 2 runs (3 to 8 atoms): 8 to 16 s each on 16 vCPUs (AMD EPYC, Intel Xeon).", "r²SCAN+rVV10 relaxation of a slab in our DFT code, 5 runs (64 to 190 atoms): 122 to 2,751 s each on 16 vCPUs (Intel Xeon).", "r²SCAN+rVV10 single point of a slab in our DFT code, 5 runs (64 to 190 atoms): 26 to 886 s each on 16 vCPUs (AMD EPYC, Intel Xeon)."]}